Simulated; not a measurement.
{"material": "P-3m1 ZrSe₂(0001) on Fddd Ag₂SeO₄(001)", "family": "junctions of semiconductors and insulators", "design": {"substrate": "Ag2SeO4", "film": "ZrSe2", "fit": 1}, "method": "One abrupt interface between two stoichiometric slabs in vacuum, at 0 K, with the film strained to the substrate. Indices are on the axes of each space group's standard setting. Each crystal was relaxed beforehand in r²SCAN+rVV10 in VASP. The learned potential PET-MAD ranked its faces and endings, and with D3 chose the arrangement, and but for magnetic metals and some other magnets set the film's thinning and inner displacements and each slab's far face, which DFT holds as they are. r²SCAN+rVV10 in our DFT code (PAW, 480 eV, dipole correction) relaxed up to 6 Å on each side of the interface, and the same atoms of each slab alone, for up to three pairs of endings. The values are those of the pair with the highest work of separation less the cost of its two cuts, which is the potential's less what the bare slabs gain in DFT. Band edges are those of the unstrained bulk crystals in HSE06, plus any spin–orbit shift from r²SCAN in VASP, lined up by the atoms' potentials in each slab's middle, and followed to the interface along any field there.", "check_against_measurements": {"summary": "The valence offsets were compared with published measurements on 103 pairs, whatever face was measured, and the conduction offsets on 40, many of them derived from measured gaps. They were 0.91 and 0.93 eV off (root mean square). Half of the valence offsets were within 0.38 eV, but 19 missed by over 1 eV, and the worst by 3.9 eV. Sorted afterwards, those with a face that is said to be made neutral by a partly filled plane, or with a warning of a field, did no better than predicting no change, and those with a gap of over 6 eV were about 1.2 eV off. The work and the dipole are unchecked. About a fifth of the library was added after this comparison: most of its magnets, ordered alloys and semimetals, every crystal of over 24 atoms, and those with Pr, Nd or a noble gas.", "properties": {"valence offset": {"bar": "missed, with a mean error in a change of 0.92 eV, against a bar of 0.35 and 1.76 for predicting no change", "least_change_taken_as_resolved": "0.95 eV"}, "conduction offset": {"bar": "missed, with a mean error in a change of 0.70 eV, against a bar of 0.35 and 1.42 for predicting no change", "least_change_taken_as_resolved": "0.95 eV"}}}, "known_limit": "Our DFT code often warns that a k-mesh, which is shifted off Γ, lacks the crystal's symmetry. For 107 bulk crystals with that warning, the HSE06 gaps were within 0.1 eV of VASP's. Its effect on the slabs is untested.", "warnings": ["Nothing tests how far the two crystals would react in time, or whether this interface could be grown. Other faces, endings or oxygen contents can give very different values."], "substrate": {"formula": "Ag2SeO4", "space_group": "Fddd", "lattice_lengths_A": [5.957, 10.39, 12.924], "face": "(001)", "cells_in_the_ending": 1, "outer_planes_before_relaxing": "O₂, Ag₂Se at 1.0 Å, O₂ at 1.9 Å", "on_the_relaxed_bare_face": "each element's outermost atom lies at a depth of 0.0 Å for O, 0.9 Å for Se and 1.0 Å for Ag", "hse06_gap_eV": 2.03, "r2scan_rvv10_gap_without_spin_orbit_coupling_eV": 0.72, "spin_orbit_coupling_included": true, "bare_ionisation_energy_eV": 7.25, "bare_electron_affinity_eV": 5.22}, "film": {"formula": "ZrSe2", "space_group": "P-3m1", "lattice_lengths_A": [3.796, 3.796, 6.192], "face": "(0001)", "cells_in_the_ending": 1, "outer_planes_before_relaxing": "Se, Zr at 1.6 Å", "on_the_relaxed_bare_face": "each element's outermost atom lies at a depth of 0.0 Å for Se and 1.5 Å for Zr", "note": "The lattice lengths are the unstrained crystal's, and the bare levels the strained film's.", "hse06_gap_eV": 0.85, "r2scan_rvv10_gap_without_spin_orbit_coupling_eV": 0.6, "spin_orbit_coupling_included": true, "bare_ionisation_energy_eV": 6.07, "bare_electron_affinity_eV": 5.23}, "fit": "7 cells of ZrSe₂(0001) on 3 of Ag₂SeO₄(001), with [41-50] along [310], in 92.8 Å² and 231 atoms; the film is strained by +3.5% and +2.7% in the plane and −1.7% along its normal", "values": {"valence_offset_eV": 0.59, "conduction_offset_eV": -0.6, "work_of_separation_J_per_m2": 0.31, "shortest_distance_across_A": 2.9, "interface_dipole_eV": -0.59, "alignment": "straddling (type I), with the lower conduction edge in ZrSe₂ and the higher valence edge in ZrSe₂"}, "standard_errors": {}, "definitions": {"valence_offset_eV": "The film's valence edge less the substrate's.", "conduction_offset_eV": "The film's conduction edge less the substrate's.", "work_of_separation_J_per_m2": "The energy to part the interface into two relaxed slabs, with the film still strained.", "shortest_distance_across_A": "The shortest distance between an atom of the substrate and one of the film.", "interface_dipole_eV": "How far joining raises the film's levels against the substrate's, from where a common vacuum level puts them."}, "search": ["the learned potential PET-MAD, with D3's dispersion, relaxed 32 placings, and has a work of separation of 0.29 J/m² for this one", "Ag₂SeO₄ ends, before relaxing and in one cell of its face, in O₂, Ag₂Se at 1.0 Å, O₂ at 1.9 Å", "ZrSe₂ ends, before relaxing and in one cell of its face, in Se, Zr at 1.6 Å"], "other_endings": [], "bonding": "shortest distance across 2.90 Å (Se–O, the film's atom first); contacts within 1.17 times their covalent radii and 0.7 Å of both atoms' shortest: none", "structure": {"cell_A": [[-8.936, -5.195, 0.0], [8.936, -5.195, 0.0], [0.0, 0.0, 60.48]], "symbols": "O O Ag Ag Se O O O O Ag Ag Se O O O O Ag Ag Se O O O O Ag Ag Se O O O O Ag Ag Se O O O O Ag Ag Se O O O O Ag Ag Se O O O O Ag Ag Se O O O O Ag Ag Se O O O O Ag Ag Se O O O O Ag Ag Se O O O O Ag Ag Se O O O O Ag Ag Se O O O O Ag Ag Se O O O O Ag Ag Se O O O O Ag Ag Se O O O O Ag Ag Se O O O O Ag Ag Se O O O O Ag Ag Se O O O O Ag Ag Se O O O O Ag Ag Se O O Se Zr Se Se Zr Se Se Zr Se Se Zr Se Se Zr Se Se Zr Se Se Zr Se Se Zr Se Se Zr Se Se Zr Se Se Zr Se Se Zr Se Se Zr Se Se Zr Se Se Zr Se Se Zr Se Se Zr Se Se Zr Se Se Zr Se Se Zr Se Se Zr Se Se Zr Se Se Zr Se Se Zr Se Se Zr Se Se Zr Se Se Zr Se Se Zr Se", "substrate_atoms": 147, "positions_from_the_learned_potential_A": [[-0.94, -1.01, 7.75], [-2.04, -4.16, 7.75], [-2.9, -1.85, 8.74], [-0.07, -3.32, 8.75], [-2.98, -5.19, 8.65], [2.0, -4.21, 9.59], [3.96, -6.17, 9.59], [-0.55, -3.58, 11.08], [-2.44, -1.61, 11.08], [4.42, -5.93, 11.94], [1.54, -4.46, 11.94], [-1.49, -2.6, 12.02], [-0.55, -1.6, 12.96], [-2.43, -3.59, 12.96], [5.02, -6.19, 14.28], [0.94, -4.2, 14.28], [-0.0, -1.89, 15.23], [-2.98, -3.3, 15.23], [-0.0, -5.2, 15.23], [-0.94, -4.2, 16.19], [6.89, -6.19, 16.19], [-3.53, -3.59, 17.51], [0.55, -1.6, 17.51], [7.45, -5.9, 18.46], [-1.49, -4.49, 18.46], [-4.47, -2.6, 18.46], [5.4, -6.8, 19.42], [0.55, -3.59, 19.42], [-0.94, -0.99, 20.74], [-2.04, -4.2, 20.74], [-2.98, -1.89, 21.7], [0.0, -3.3, 21.7], [-2.98, -5.2, 21.7], [2.04, -4.2, 22.65], [3.91, -6.19, 22.65], [-0.55, -3.59, 23.97], [-2.43, -1.6, 23.97], [4.47, -5.89, 24.94], [1.55, -4.42, 24.91], [-1.51, -2.61, 24.93], [-0.6, -1.67, 25.93], [-2.46, -3.62, 25.83], [4.98, -6.21, 27.23], [1.11, -4.31, 27.18], [0.16, -1.75, 28.47], [-3.01, -3.27, 28.18], [0.02, -5.13, 28.13], [-0.88, -3.96, 28.88], [6.94, -6.17, 29.02], [-3.92, -6.21, 7.75], [3.92, -4.16, 7.75], [3.05, -1.85, 8.74], [-3.05, -8.52, 8.75], [2.98, -5.19, 8.65], [-0.98, -9.4, 9.59], [0.98, -0.97, 9.59], [5.41, -3.58, 11.08], [-5.42, -6.8, 11.08], [-7.5, -5.93, 11.94], [7.49, -4.46, 11.94], [-4.47, -7.79, 12.02], [-3.53, -6.8, 12.96], [3.53, -3.59, 12.96], [-6.89, -6.19, 14.28], [6.89, -4.2, 14.28], [-2.98, -7.09, 15.23], [2.98, -3.3, 15.23], [5.96, -5.2, 15.23], [5.02, -4.2, 16.19], [-5.02, -6.19, 16.19], [2.43, -3.59, 17.51], [-2.43, -6.8, 17.51], [-4.47, -5.9, 18.46], [4.47, -4.49, 18.46], [1.49, -2.6, 18.46], [2.43, -1.6, 19.42], [-2.43, -8.79, 19.42], [-3.91, -6.19, 20.74], [3.91, -4.2, 20.74], [2.98, -1.89, 21.7], [-2.98, -8.5, 21.7], [2.98, -5.2, 21.7], [-0.94, -9.4, 22.65], [0.94, -0.99, 22.65], [5.4, -3.59, 23.97], [-5.4, -6.8, 23.97], [-7.51, -5.97, 24.89], [7.45, -4.5, 24.94], [-4.45, -7.78, 24.93], [-3.49, -6.77, 25.83], [3.57, -3.53, 25.93], [-7.06, -6.08, 27.15], [6.9, -4.16, 27.22], [-2.96, -7.1, 28.19], [2.84, -3.43, 28.48], [5.95, -5.19, 28.14], [4.98, -4.22, 29.06], [-5.09, -6.4, 28.87], [2.04, -6.21, 7.75], [0.94, -9.36, 7.75], [0.07, -7.04, 8.74], [2.9, -8.52, 8.75], [-0.0, -10.38, 8.65], [-3.96, -4.21, 9.59], [-2.0, -6.17, 9.59], [2.43, -8.78, 11.08], [0.54, -6.8, 11.08], [-1.54, -5.93, 11.94], [-4.42, -4.46, 11.94], [1.49, -7.79, 12.02], [2.43, -6.8, 12.96], [0.55, -8.79, 12.96], [-0.94, -6.19, 14.28], [-5.02, -4.2, 14.28], [2.98, -7.09, 15.23], [0.0, -8.5, 15.23], [-5.96, -5.2, 15.23], [-6.89, -4.2, 16.19], [0.94, -6.19, 16.19], [-0.55, -8.79, 17.51], [3.53, -6.8, 17.51], [1.49, -5.9, 18.46], [-7.45, -4.49, 18.46], [-1.49, -7.79, 18.46], [-0.55, -6.8, 19.42], [-5.4, -3.59, 19.42], [2.04, -6.19, 20.74], [0.94, -9.4, 20.74], [-0.0, -7.09, 21.7], [2.98, -8.5, 21.7], [0.0, 0.0, 21.7], [-3.91, -4.2, 22.65], [-2.04, -6.19, 22.65], [2.43, -8.79, 23.97], [0.55, -6.8, 23.97], [-1.45, -5.92, 24.94], [-4.5, -4.47, 24.93], [1.49, -7.79, 24.92], [2.44, -6.83, 25.87], [0.54, -8.76, 25.88], [-0.98, -6.15, 27.27], [-4.97, -4.23, 27.24], [2.89, -7.01, 28.22], [0.04, -8.53, 28.23], [-5.99, -5.24, 28.1], [-6.86, -4.25, 29.1], [0.88, -6.1, 29.16], [-5.29, -3.34, 52.73], [-3.16, -4.09, 51.22], [5.35, -7.05, 49.72], [-5.29, -3.34, 46.7], [-3.16, -4.09, 45.19], [5.35, -7.06, 43.67], [-5.29, -3.34, 40.62], [-3.16, -4.09, 39.1], [5.35, -7.06, 37.59], [-5.31, -3.31, 34.59], [-3.14, -4.1, 33.17], [5.32, -7.13, 31.53], [-0.18, -9.27, 52.73], [-6.99, -4.83, 51.22], [1.52, -7.79, 49.72], [-0.18, -9.28, 46.7], [-6.99, -4.83, 45.19], [1.52, -7.8, 43.67], [-0.18, -9.28, 40.62], [-6.99, -4.83, 39.1], [1.52, -7.8, 37.59], [-0.2, -9.35, 34.55], [-6.96, -4.84, 33.07], [1.5, -7.8, 31.61], [1.09, -5.56, 52.73], [3.23, -6.31, 51.22], [2.8, -4.08, 49.72], [1.09, -5.57, 46.7], [3.22, -6.31, 45.19], [2.8, -4.09, 43.67], [1.09, -5.57, 40.62], [3.22, -6.31, 39.1], [2.8, -4.09, 37.59], [1.15, -5.54, 34.58], [3.23, -6.32, 33.01], [2.78, -4.06, 31.48], [4.92, -4.82, 52.73], [7.06, -5.57, 51.22], [-2.31, -8.53, 49.72], [4.92, -4.83, 46.7], [7.05, -5.57, 45.19], [-2.31, -8.54, 43.67], [4.92, -4.83, 40.62], [7.05, -5.57, 39.1], [-2.31, -8.54, 37.59], [4.95, -4.83, 34.5], [7.04, -5.56, 32.92], [-2.26, -8.47, 31.52], [-2.74, -6.3, 52.73], [-0.6, -7.05, 51.22], [-1.03, -4.82, 49.72], [-2.74, -6.31, 46.7], [-0.61, -7.05, 45.19], [-1.03, -4.83, 43.67], [-2.74, -6.31, 40.62], [-0.61, -7.05, 39.1], [-1.03, -4.83, 37.59], [-2.75, -6.35, 34.62], [-0.58, -7.06, 33.16], [-1.06, -4.87, 31.67], [-1.46, -2.59, 52.73], [0.67, -3.34, 51.22], [0.24, -1.11, 49.72], [-1.46, -2.6, 46.7], [0.67, -3.34, 45.19], [0.24, -1.12, 43.67], [-1.46, -2.6, 40.62], [0.67, -3.34, 39.1], [0.24, -1.12, 37.59], [-1.44, -2.52, 34.55], [0.65, -3.36, 33.04], [0.28, -1.14, 31.47], [2.37, -1.85, 52.73], [-4.43, -7.8, 51.22], [-4.86, -5.56, 49.72], [2.37, -1.86, 46.7], [-4.44, -7.8, 45.19], [-4.86, -5.57, 43.67], [2.37, -1.86, 40.62], [-4.44, -7.8, 39.1], [-4.86, -5.57, 37.59], [2.37, -1.88, 34.55], [-4.44, -7.79, 33.04], [-4.82, -5.54, 31.64]], "relaxed_positions_A": [[-0.94, -1.01, 7.75], [-2.04, -4.16, 7.75], [-2.9, -1.85, 8.74], [-0.07, -3.32, 8.75], [-2.98, -5.19, 8.65], [2.0, -4.21, 9.59], [3.96, -6.17, 9.59], [-0.55, -3.58, 11.08], [-2.44, -1.61, 11.08], [4.42, -5.93, 11.94], [1.54, -4.46, 11.94], [-1.49, -2.6, 12.02], [-0.55, -1.6, 12.96], [-2.43, -3.59, 12.96], [5.02, -6.19, 14.28], [0.94, -4.2, 14.28], [0.0, -1.89, 15.23], [-2.98, -3.3, 15.23], [0.0, -5.2, 15.23], [-0.94, -4.2, 16.19], [6.89, -6.19, 16.19], [-3.53, -3.59, 17.51], [0.55, -1.6, 17.51], [7.45, -5.9, 18.46], [-1.49, -4.49, 18.46], [-4.47, -2.6, 18.46], [5.4, -6.8, 19.42], [0.55, -3.59, 19.42], [-0.94, -0.99, 20.74], [-2.04, -4.2, 20.74], [-2.98, -1.89, 21.7], [0.0, -3.3, 21.7], [-2.98, -5.2, 21.7], [2.04, -4.2, 22.65], [3.91, -6.19, 22.65], [-0.55, -3.59, 23.97], [-2.43, -1.6, 23.97], [4.47, -5.87, 24.93], [1.56, -4.44, 24.89], [-1.51, -2.61, 24.92], [-0.6, -1.66, 25.93], [-2.46, -3.62, 25.83], [5.0, -6.21, 27.24], [1.1, -4.31, 27.16], [0.12, -1.76, 28.4], [-3.01, -3.28, 28.16], [0.02, -5.14, 28.12], [-0.87, -3.96, 28.87], [6.94, -6.16, 29.05], [-3.92, -6.21, 7.75], [3.92, -4.16, 7.75], [3.05, -1.85, 8.74], [-3.05, -8.52, 8.75], [2.98, -5.19, 8.65], [-0.98, -9.4, 9.59], [0.98, -0.97, 9.59], [5.41, -3.58, 11.08], [-5.42, -6.8, 11.08], [-7.5, -5.93, 11.94], [7.49, -4.46, 11.94], [-4.47, -7.79, 12.02], [-3.53, -6.8, 12.96], [3.53, -3.59, 12.96], [-6.89, -6.19, 14.28], [6.89, -4.2, 14.28], [-2.98, -7.09, 15.23], [2.98, -3.3, 15.23], [5.96, -5.2, 15.23], [5.02, -4.2, 16.19], [-5.02, -6.19, 16.19], [2.43, -3.59, 17.51], [-2.43, -6.8, 17.51], [-4.47, -5.9, 18.46], [4.47, -4.49, 18.46], [1.49, -2.6, 18.46], [2.43, -1.6, 19.42], [-2.43, -8.79, 19.42], [-3.91, -6.19, 20.74], [3.91, -4.2, 20.74], [2.98, -1.89, 21.7], [-2.98, -8.5, 21.7], [2.98, -5.2, 21.7], [-0.94, -9.4, 22.65], [0.94, -0.99, 22.65], [5.4, -3.59, 23.97], [-5.4, -6.8, 23.97], [-7.52, -5.95, 24.89], [7.45, -4.52, 24.93], [-4.45, -7.78, 24.92], [-3.5, -6.77, 25.83], [3.58, -3.53, 25.93], [-7.06, -6.07, 27.14], [6.91, -4.17, 27.22], [-2.96, -7.09, 28.16], [2.86, -3.42, 28.4], [5.96, -5.18, 28.14], [4.99, -4.21, 29.06], [-5.1, -6.41, 28.87], [2.04, -6.21, 7.75], [0.94, -9.36, 7.75], [0.07, -7.04, 8.74], [2.9, -8.52, 8.75], [-0.0, -10.38, 8.65], [-3.96, -4.21, 9.59], [-2.0, -6.17, 9.59], [2.43, -8.78, 11.08], [0.54, -6.8, 11.08], [-1.54, -5.93, 11.94], [-4.42, -4.46, 11.94], [1.49, -7.79, 12.02], [2.43, -6.8, 12.96], [0.55, -8.79, 12.96], [-0.94, -6.19, 14.28], [-5.02, -4.2, 14.28], [2.98, -7.09, 15.23], [0.0, -8.5, 15.23], [-5.96, -5.2, 15.23], [-6.89, -4.2, 16.19], [0.94, -6.19, 16.19], [-0.55, -8.79, 17.51], [3.53, -6.8, 17.51], [1.49, -5.9, 18.46], [-7.45, -4.49, 18.46], [-1.49, -7.79, 18.46], [-0.55, -6.8, 19.42], [-5.4, -3.59, 19.42], [2.04, -6.19, 20.74], [0.94, -9.4, 20.74], [0.0, -7.09, 21.7], [2.98, -8.5, 21.7], [0.0, 0.0, 21.7], [-3.91, -4.2, 22.65], [-2.04, -6.19, 22.65], [2.43, -8.79, 23.97], [0.55, -6.8, 23.97], [-1.45, -5.9, 24.93], [-4.5, -4.49, 24.91], [1.49, -7.79, 24.92], [2.44, -6.82, 25.87], [0.54, -8.75, 25.88], [-0.97, -6.16, 27.26], [-4.98, -4.23, 27.24], [2.9, -7.03, 28.2], [0.06, -8.53, 28.2], [-5.99, -5.24, 28.1], [-6.84, -4.25, 29.11], [0.89, -6.11, 29.15], [-5.3, -3.33, 52.75], [-3.16, -4.08, 51.24], [5.35, -7.04, 49.74], [-5.29, -3.34, 46.72], [-3.16, -4.08, 45.21], [5.35, -7.05, 43.69], [-5.29, -3.34, 40.64], [-3.16, -4.08, 39.12], [5.35, -7.05, 37.61], [-5.32, -3.31, 34.59], [-3.15, -4.1, 33.16], [5.32, -7.14, 31.51], [-0.19, -9.27, 52.75], [-6.99, -4.82, 51.24], [1.52, -7.78, 49.74], [-0.19, -9.27, 46.72], [-6.99, -4.82, 45.21], [1.52, -7.79, 43.69], [-0.19, -9.27, 40.64], [-6.99, -4.82, 39.12], [1.52, -7.79, 37.61], [-0.21, -9.35, 34.53], [-6.97, -4.83, 33.05], [1.5, -7.8, 31.58], [1.09, -5.56, 52.75], [3.22, -6.31, 51.24], [2.79, -4.07, 49.74], [1.09, -5.56, 46.72], [3.22, -6.31, 45.21], [2.79, -4.08, 43.69], [1.09, -5.56, 40.64], [3.22, -6.31, 39.12], [2.79, -4.08, 37.61], [1.14, -5.54, 34.57], [3.23, -6.32, 33.0], [2.78, -4.07, 31.46], [4.92, -4.81, 52.75], [7.05, -5.56, 51.24], [-2.31, -8.52, 49.74], [4.92, -4.82, 46.72], [7.05, -5.56, 45.21], [-2.31, -8.54, 43.69], [4.92, -4.82, 40.64], [7.05, -5.56, 39.12], [-2.31, -8.54, 37.61], [4.95, -4.84, 34.48], [7.05, -5.56, 32.89], [-2.26, -8.47, 31.5], [-2.74, -6.3, 52.75], [-0.61, -7.05, 51.24], [-1.04, -4.81, 49.74], [-2.74, -6.3, 46.72], [-0.61, -7.05, 45.21], [-1.04, -4.82, 43.69], [-2.74, -6.3, 40.64], [-0.61, -7.05, 39.12], [-1.04, -4.82, 37.61], [-2.76, -6.36, 34.62], [-0.59, -7.06, 33.15], [-1.07, -4.87, 31.65], [-1.47, -2.59, 52.75], [0.67, -3.34, 51.24], [0.24, -1.1, 49.74], [-1.46, -2.59, 46.72], [0.66, -3.34, 45.21], [0.24, -1.11, 43.69], [-1.46, -2.59, 40.64], [0.66, -3.34, 39.12], [0.24, -1.11, 37.61], [-1.44, -2.52, 34.53], [0.65, -3.35, 33.03], [0.29, -1.15, 31.44], [2.36, -1.84, 52.75], [-4.44, -7.79, 51.24], [-4.87, -5.56, 49.74], [2.37, -1.85, 46.72], [-4.44, -7.79, 45.21], [-4.87, -5.57, 43.69], [2.37, -1.85, 40.64], [-4.44, -7.79, 39.12], [-4.87, -5.57, 37.61], [2.37, -1.88, 34.54], [-4.44, -7.8, 33.02], [-4.82, -5.54, 31.62]], "largest_force_eV_per_A": 0.055}, "notes_on_the_results": {"warnings": ["In the slab of ZrSe₂, the elements' potentials have shifted from the bulk's by amounts that differ by 0.25 eV, and their mean places its edges."]}, "run_times": ["structure search with the learned potential PET-MAD and D3 (231 atoms): 786 s on 16 vCPUs (AMD EPYC).", "r²SCAN+rVV10 potentials and edges of a bulk crystal in our DFT code, 2 runs (3 to 14 atoms): 6 to 7 s each on 16 vCPUs (AMD EPYC).", "HSE06 band edges of a bulk crystal in our DFT code, 2 runs (3 to 14 atoms): 7 to 20 s each on 16 vCPUs (AMD EPYC).", "r²SCAN+rVV10 relaxation of a slab in our DFT code, 3 runs (84 to 231 atoms): 29 to 1,087 s each on 16 vCPUs (AMD EPYC, Intel Xeon).", "r²SCAN+rVV10 single point of a slab in our DFT code (231 atoms): 620 s on 60 vCPUs (Intel Xeon).", "r²SCAN+rVV10 single point of a slab in our DFT code, 2 runs (84 to 147 atoms): 76 to 402 s each on 16 vCPUs (Intel Xeon)."]}